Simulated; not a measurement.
{"material": "P6₃/mmc Ho(10-10) on P-3m1 Ba₃MgNb₂O₉(01-11)", "family": "metals on semiconductors and insulators", "design": {"substrate": "Ba3MgNb2O9", "film": "Ho", "fit": 1}, "method": "One abrupt interface between two stoichiometric slabs in vacuum, at 0 K, with the film strained to the substrate. Indices are on the axes of each space group's standard setting. Each crystal was relaxed beforehand in r²SCAN+rVV10 in VASP. The learned potential PET-MAD ranked its faces and endings, and with D3 chose the arrangement, and but for magnetic metals and some other magnets set the film's thinning and inner displacements and each slab's far face, which DFT holds as they are. r²SCAN+rVV10 in our DFT code (PAW, 480 eV, dipole correction) relaxed up to 6 Å on each side of the interface, and the same atoms of each slab alone, for up to three pairs of endings. The values are those of the pair with the highest work of separation less the cost of its two cuts, which is the potential's less what the bare slabs gain in DFT. Band edges are those of the unstrained bulk crystals in HSE06, plus any spin–orbit shift from r²SCAN in VASP, lined up by the atoms' potentials in each slab's middle, and followed to the interface along any field there.", "check_against_measurements": {"summary": "The barriers were compared with published measurements on 249 pairs, whatever face was measured and with a pair's two barriers related by its measured gap, and were 0.45 eV off for electrons and 0.53 for holes (root mean square), with the largest misses on wide gaps. Their differences between two substrates under one metal beat predicting none, though for electrons only narrowly without the gaps of over 5 eV, but those between two metals on one substrate didn't: they were 0.44 eV off against 0.38, though 70% of those measured at 0.2 eV or more had the right sign. The works were compared with those of 62 pairs, mostly from liquid drops on ceramics or glass and then raised by 28% (the median by which the solid metals' calculated surface energies exceed their liquids' measured surface tensions), and were 0.76 J/m² too high on average, most of all on nitrides, SiC and diamond, and their differences were worse than predicting none (1.04 against 0.54 J/m²). The dipole is unchecked. Where two metals' barriers were calculated to differ by 0.65 eV or more, the measured difference was typically a third of that, so a ranking of metals is the calculation's, and may not hold in real contacts. The 25 electron barriers that were calculated at 0.6 eV or less, with 1.5 eV or more for holes, were 0.5 eV too low on average. About a fifth of the library was added after this comparison: most of its magnets, ordered alloys and semimetals, every crystal of over 24 atoms, and those with Pr, Nd or a noble gas. Eleven electron barriers with those metals, seven of them Cr's, were then 0.77 eV off, or 0.43 without Cr on BN, which was 2.2 eV too low. Three more were stopped unfinished.", "properties": {"electron barrier": {"bar": "missed, with an error in a change of substrate of 0.63 eV, against a bar of 0.40 and 1.31 for predicting no change", "least_change_taken_as_resolved": "0.65 eV"}, "hole barrier": {"bar": "missed, with an error in a change of substrate of 0.80 eV, against a bar of 0.40 and 1.71 for predicting no change", "least_change_taken_as_resolved": "0.8 eV"}}, "failed": {"a barrier's change between two metals on one substrate": "an error of 0.44 eV, against a bar of 0.40 and 0.38 for predicting no change", "work of separation": "an error in a change of 1.04 J/m², against a bar of 0.45 and 0.54 for predicting no change"}}, "known_limit": "Against measurements of liquid metals on crystals with a gap, this method's works of separation did worse than predicting no change. They are those of ideal, clean faces, and can be many times the measured ones, above all on diamond, SiC and nitrides. Where our DFT code holds a lanthanide's 4f shell in the core, it uses pslibrary's PAW files with an added f projector. That projector was set by agreement with VASP, so a repeat in VASP isn't wholly independent.", "warnings": ["The 4f electrons of Ho are held in the core, as for a trivalent atom, by pslibrary's PAW files with an added f projector that was set by agreement with VASP.", "Nothing tests how far the two crystals would react in time, or whether this interface could be grown. Other faces, endings or oxygen contents can give very different values."], "caution": "Some of these results are doubtful; see the notes after them.", "substrate": {"formula": "Ba3MgNb2O9", "space_group": "P-3m1", "lattice_lengths_A": [5.762, 5.762, 7.072], "face": "(01-11)", "cells_in_the_ending": 1, "outer_planes_before_relaxing": "MgNb₂O₆, Ba₃O₃ at 2.1 Å", "on_the_relaxed_bare_face": "each element's outermost atom lies at a depth of 0.0 Å for O, 0.0 Å for Mg, 0.1 Å for Nb and 1.9 Å for Ba", "hse06_gap_eV": 4.26, "r2scan_rvv10_gap_without_spin_orbit_coupling_eV": 3.29, "spin_orbit_coupling_included": true, "bare_ionisation_energy_eV": 7.3, "bare_electron_affinity_eV": 3.04}, "film": {"formula": "Ho", "space_group": "P6_3/mmc", "lattice_lengths_A": [3.595, 3.595, 5.544], "face": "(10-10)", "cells_in_the_ending": 1, "outer_planes_before_relaxing": "Ho, Ho at 1.0 Å", "note": "The lattice lengths are the unstrained crystal's, and the bare levels the strained film's.", "bare_work_function_eV": 3.52}, "fit": "5 cells of Ho(10-10) on 2 of Ba₃MgNb₂O₉(01-11), with [2-423] along [1-213], in 99.7 Å² and 190 atoms; the film is strained by +1.5% and −1.4% in the plane and −0.1% along its normal", "values": {"electron_barrier_eV": 0.2, "hole_barrier_eV": 4.05, "work_of_separation_J_per_m2": 2.53, "shortest_distance_across_A": 2.28, "interface_dipole_eV": 0.28}, "standard_errors": {"electron_barrier_eV": 0.2, "hole_barrier_eV": 0.2, "interface_dipole_eV": 0.2}, "definitions": {"electron_barrier_eV": "The substrate's conduction edge less the Fermi level.", "hole_barrier_eV": "The Fermi level less the substrate's valence edge.", "work_of_separation_J_per_m2": "The energy to part the interface into two relaxed slabs, with the film still strained.", "shortest_distance_across_A": "The shortest distance between an atom of the substrate and one of the film.", "interface_dipole_eV": "How far joining raises the film's levels against the substrate's, from where a common vacuum level puts them.", "standard_errors": "Rough allowances for tied endings, a field in a slab, charge in r²SCAN's bands or a semimetal's gap on the k-mesh. They aren't statistical, and leave out the method's own error."}, "search": ["the learned potential PET-MAD, with D3's dispersion, relaxed 32 placings of 2 pairs of endings, and has a work of separation of 2.62 J/m² for this one", "Ba₃MgNb₂O₉ ends, before relaxing and in one cell of its face, in MgNb₂O₆, Ba₃O₃ at 2.1 Å", "Ho ends, before relaxing and in one cell of its face, in Ho, Ho at 1.0 Å", "the potential has no spin, and was given Y in place of Ho"], "other_endings": [], "bonding": "shortest distance across 2.28 Å (Ho–O, the film's atom first); contacts within 1.17 times their covalent radii and 0.7 Å of both atoms' shortest: Ho–O 24.1 per nm² at 2.28–2.70 Å, Ho–Nb 8.0 per nm² at 2.98–3.73 Å", "structure": {"cell_A": [[-2.881, 8.655, 0.0], [-11.524, 0.0, 0.0], [0.0, 0.0, 44.8]], "symbols": "O Ba Ba Ba O O Nb O O Mg O O O O Nb O Ba Ba O Ba O Nb O O Mg O O O O Nb O Ba Ba O Ba O Nb O O Mg O O O O Nb O Ba Ba O Ba O Nb O O Mg O O O O Nb O Ba Ba O Ba O Nb O O Mg O O O O Nb O Ba Ba Ba O O Nb O O Mg O O O O Nb O Ba Ba O Ba O Nb O O Mg O O O O Nb O Ba Ba O Ba O Nb O O Mg O O O O Nb O Ba Ba O Ba O Nb O O Mg O O O O Nb O Ba Ba O Ba O Nb O O Mg O O O O Nb Ho Ho Ho Ho Ho Ho Ho Ho Ho Ho Ho Ho Ho Ho Ho Ho Ho Ho Ho Ho Ho Ho Ho Ho Ho Ho Ho Ho Ho Ho Ho Ho Ho Ho Ho Ho Ho Ho Ho Ho", "substrate_atoms": 150, "positions_from_the_learned_potential_A": [[-11.52, 8.63, 6.72], [-2.88, 8.61, 6.92], [-11.52, 5.96, 6.88], [-2.88, 2.68, 6.89], [-2.88, 5.72, 6.86], [-11.52, 2.83, 6.85], [-11.52, 2.82, 8.78], [-10.05, 7.13, 8.83], [-13.0, 7.13, 8.83], [-11.52, 8.63, 8.81], [-4.34, 4.29, 8.83], [-1.43, 4.28, 8.83], [-4.36, 1.47, 8.84], [-1.4, 1.47, 8.84], [-2.88, 5.79, 8.84], [-2.88, 5.7, 10.81], [-11.52, 5.74, 10.9], [-2.88, 2.87, 10.91], [-11.52, 2.85, 10.89], [-2.88, 8.61, 10.89], [-11.52, 8.64, 10.96], [-11.52, 8.55, 12.88], [-12.93, 4.24, 12.92], [-10.12, 4.24, 12.92], [-2.88, 5.74, 12.93], [-1.44, 1.41, 12.93], [-4.32, 1.41, 12.93], [-10.12, 7.24, 12.94], [-12.93, 7.24, 12.94], [-11.52, 2.93, 12.98], [-11.52, 2.85, 14.9], [-2.88, 2.86, 14.97], [-2.88, 8.63, 14.97], [-11.52, 8.63, 14.97], [-11.52, 5.75, 14.97], [-2.88, 5.76, 15.03], [-2.88, 5.68, 16.96], [-4.28, 1.37, 17.0], [-1.48, 1.37, 17.0], [-11.52, 2.86, 17.01], [-12.96, 7.19, 17.01], [-10.08, 7.19, 17.01], [-1.48, 4.36, 17.02], [-4.28, 4.36, 17.02], [-2.88, 0.05, 17.06], [-11.52, 8.62, 18.98], [-11.52, 5.75, 19.05], [-2.88, 8.64, 19.04], [-2.88, 5.75, 19.05], [-2.88, 2.87, 19.05], [-11.52, 2.88, 19.11], [-11.52, 2.82, 21.04], [-10.04, 7.15, 21.1], [-13.01, 7.14, 21.09], [-11.53, 8.64, 21.08], [-4.32, 4.31, 21.1], [-1.45, 4.31, 21.1], [-4.36, 1.48, 21.14], [-1.4, 1.48, 21.14], [-2.88, 5.82, 21.08], [-2.87, 5.73, 23.06], [-2.88, 2.85, 23.04], [-11.52, 5.78, 23.06], [-11.52, 2.93, 23.17], [-14.4, 8.65, 23.02], [-5.77, 8.58, 23.25], [-11.48, 8.64, 25.26], [-1.46, 4.35, 25.46], [-10.11, 4.4, 25.41], [-2.86, 5.74, 25.03], [-1.44, 1.41, 25.23], [-4.32, 1.41, 25.24], [-10.06, 7.15, 25.41], [-12.92, 7.11, 25.45], [-11.56, 2.87, 25.31], [-5.76, 8.63, 6.72], [-8.64, 8.61, 6.92], [-5.76, 5.96, 6.88], [-8.64, 2.68, 6.89], [-8.64, 5.72, 6.86], [-5.76, 2.83, 6.85], [-5.76, 2.82, 8.78], [-4.28, 7.13, 8.83], [-7.24, 7.13, 8.83], [-5.76, 8.63, 8.81], [-10.1, 4.29, 8.83], [-7.19, 4.28, 8.83], [-10.13, 1.47, 8.84], [-7.16, 1.47, 8.84], [-8.64, 5.79, 8.84], [-8.64, 5.7, 10.81], [-5.76, 5.74, 10.9], [-8.64, 2.87, 10.91], [-5.76, 2.85, 10.89], [-8.64, 8.61, 10.89], [-5.76, 8.64, 10.96], [-5.76, 8.55, 12.88], [-7.16, 4.24, 12.92], [-4.36, 4.24, 12.92], [-8.64, 5.74, 12.93], [-7.2, 1.41, 12.93], [-10.08, 1.41, 12.93], [-4.36, 7.24, 12.94], [-7.16, 7.24, 12.94], [-5.76, 2.93, 12.98], [-5.76, 2.85, 14.9], [-8.64, 2.86, 14.97], [-8.64, 8.63, 14.97], [-5.76, 8.63, 14.97], [-5.76, 5.75, 14.97], [-8.64, 5.76, 15.03], [-8.64, 5.68, 16.96], [-10.04, 1.37, 17.0], [-7.24, 1.37, 17.0], [-5.76, 2.86, 17.01], [-7.2, 7.19, 17.01], [-4.32, 7.19, 17.01], [-7.24, 4.36, 17.02], [-10.04, 4.36, 17.02], [-8.64, 0.05, 17.06], [-5.76, 8.62, 18.98], [-5.76, 5.75, 19.05], [-8.64, 8.64, 19.04], [-8.64, 5.75, 19.05], [-8.64, 2.87, 19.05], [-5.76, 2.88, 19.11], [-5.76, 2.82, 21.04], [-4.28, 7.14, 21.1], [-7.24, 7.14, 21.09], [-5.76, 8.64, 21.08], [-10.08, 4.31, 21.09], [-7.21, 4.31, 21.1], [-10.13, 1.48, 21.14], [-7.17, 1.48, 21.14], [-8.64, 5.82, 21.08], [-8.65, 5.73, 23.04], [-8.64, 2.86, 23.05], [-5.76, 5.77, 23.04], [-5.76, 2.93, 23.16], [-8.63, 8.64, 23.04], [-11.55, 8.57, 23.26], [-5.73, 8.62, 25.25], [-7.24, 4.35, 25.36], [-4.32, 4.36, 25.38], [-8.64, 5.76, 25.0], [-7.2, 1.42, 25.24], [-10.07, 1.44, 25.23], [-4.29, 7.14, 25.43], [-7.18, 7.12, 25.36], [-5.79, 2.85, 25.29], [-6.57, 3.56, 38.08], [-3.4, 4.43, 36.98], [-7.14, 1.84, 34.99], [-3.97, 2.7, 33.92], [-6.53, 3.63, 31.99], [-3.5, 4.47, 30.34], [-8.24, 0.03, 28.92], [-2.97, 2.81, 26.64], [-11.76, 5.3, 38.08], [-8.59, 6.16, 36.98], [-12.33, 3.57, 34.99], [-9.16, 4.43, 33.92], [-11.69, 5.31, 31.45], [-8.48, 6.07, 29.78], [-11.82, 2.71, 28.86], [-8.73, 2.88, 26.65], [-5.42, 7.03, 38.08], [-13.77, 7.89, 36.98], [-5.99, 5.3, 34.99], [-2.82, 6.16, 33.92], [-5.5, 7.02, 31.84], [-13.88, 8.03, 30.6], [-6.19, 3.02, 28.85], [-5.77, 5.71, 26.6], [-7.72, 0.1, 38.08], [-4.55, 0.96, 36.98], [-11.18, 7.03, 34.99], [-8.01, 7.89, 33.92], [-10.57, 8.6, 32.01], [-4.76, 0.96, 30.84], [-11.47, 5.77, 26.7], [-8.55, 8.65, 26.65], [-1.39, 1.83, 38.08], [-9.74, 2.7, 36.98], [-1.96, 0.1, 34.99], [-10.31, 0.97, 33.92], [-1.46, 1.89, 31.82], [-9.41, 2.64, 30.82], [-5.45, 8.49, 28.86], [-11.43, 0.02, 26.6]], "relaxed_positions_A": [[-11.52, 8.63, 6.72], [-2.88, 8.61, 6.92], [-11.52, 5.96, 6.88], [-2.88, 2.68, 6.89], [-2.88, 5.72, 6.86], [-11.52, 2.83, 6.85], [-11.52, 2.82, 8.78], [-10.05, 7.13, 8.83], [-13.0, 7.13, 8.83], [-11.52, 8.63, 8.81], [-4.34, 4.29, 8.83], [-1.43, 4.28, 8.83], [-4.36, 1.47, 8.84], [-1.4, 1.47, 8.84], [-2.88, 5.79, 8.84], [-2.88, 5.7, 10.81], [-11.52, 5.74, 10.9], [-2.88, 2.87, 10.91], [-11.52, 2.85, 10.89], [-2.88, 8.61, 10.89], [-11.52, 8.64, 10.96], [-11.52, 8.55, 12.88], [-12.93, 4.24, 12.92], [-10.12, 4.24, 12.92], [-2.88, 5.74, 12.93], [-1.44, 1.41, 12.93], [-4.32, 1.41, 12.93], [-10.12, 7.24, 12.94], [-12.93, 7.24, 12.94], [-11.52, 2.93, 12.98], [-11.52, 2.85, 14.9], [-2.88, 2.86, 14.97], [-2.88, 8.63, 14.97], [-11.52, 8.63, 14.97], [-11.52, 5.75, 14.97], [-2.88, 5.76, 15.03], [-2.88, 5.68, 16.96], [-4.28, 1.37, 17.0], [-1.48, 1.37, 17.0], [-11.52, 2.86, 17.01], [-12.96, 7.19, 17.01], [-10.08, 7.19, 17.01], [-1.48, 4.36, 17.02], [-4.28, 4.36, 17.02], [-2.88, 0.05, 17.06], [-11.52, 8.62, 18.98], [-11.52, 5.75, 19.05], [-2.88, 8.64, 19.04], [-2.88, 5.75, 19.05], [-2.88, 2.87, 19.05], [-11.52, 2.88, 19.11], [-11.52, 2.8, 21.07], [-10.05, 7.15, 21.08], [-13.0, 7.14, 21.08], [-11.53, 8.62, 21.09], [-4.31, 4.31, 21.09], [-1.46, 4.32, 21.08], [-4.35, 1.46, 21.11], [-1.41, 1.47, 21.13], [-2.88, 5.81, 21.1], [-2.86, 5.76, 23.07], [-2.9, 2.83, 23.07], [-11.55, 5.7, 23.08], [-11.51, 2.96, 23.1], [-14.41, 8.68, 23.03], [-5.77, 8.58, 23.25], [-11.4, 8.57, 25.21], [-1.46, 4.31, 25.46], [-10.13, 4.41, 25.47], [-2.83, 5.72, 25.06], [-1.37, 1.39, 25.34], [-4.23, 1.38, 25.39], [-10.01, 7.18, 25.66], [-12.8, 7.02, 25.46], [-11.52, 2.84, 25.48], [-5.76, 8.63, 6.72], [-8.64, 8.61, 6.92], [-5.76, 5.96, 6.88], [-8.64, 2.68, 6.89], [-8.64, 5.72, 6.86], [-5.76, 2.83, 6.85], [-5.76, 2.82, 8.78], [-4.28, 7.13, 8.83], [-7.24, 7.13, 8.83], [-5.76, 8.63, 8.81], [-10.1, 4.29, 8.83], [-7.19, 4.28, 8.83], [-10.13, 1.47, 8.84], [-7.16, 1.47, 8.84], [-8.64, 5.79, 8.84], [-8.64, 5.7, 10.81], [-5.76, 5.74, 10.9], [-8.64, 2.87, 10.91], [-5.76, 2.85, 10.89], [-8.64, 8.61, 10.89], [-5.76, 8.64, 10.96], [-5.76, 8.55, 12.88], [-7.16, 4.24, 12.92], [-4.36, 4.24, 12.92], [-8.64, 5.74, 12.93], [-7.2, 1.41, 12.93], [-10.08, 1.41, 12.93], [-4.36, 7.24, 12.94], [-7.16, 7.24, 12.94], [-5.76, 2.93, 12.98], [-5.76, 2.85, 14.9], [-8.64, 2.86, 14.97], [-8.64, 8.63, 14.97], [-5.76, 8.63, 14.97], [-5.76, 5.75, 14.97], [-8.64, 5.76, 15.03], [-8.64, 5.68, 16.96], [-10.04, 1.37, 17.0], [-7.24, 1.37, 17.0], [-5.76, 2.86, 17.01], [-7.2, 7.19, 17.01], [-4.32, 7.19, 17.01], [-7.24, 4.36, 17.02], [-10.04, 4.36, 17.02], [-8.64, 0.05, 17.06], [-5.76, 8.62, 18.98], [-5.76, 5.75, 19.05], [-8.64, 8.64, 19.04], [-8.64, 5.75, 19.05], [-8.64, 2.87, 19.05], [-5.76, 2.88, 19.11], [-5.76, 2.79, 21.08], [-4.28, 7.14, 21.08], [-7.25, 7.13, 21.09], [-5.76, 8.62, 21.1], [-10.07, 4.31, 21.06], [-7.22, 4.32, 21.1], [-10.12, 1.47, 21.12], [-7.17, 1.46, 21.13], [-8.67, 5.81, 21.1], [-8.73, 5.73, 23.06], [-8.62, 2.84, 23.06], [-5.78, 5.72, 23.02], [-5.74, 2.9, 23.1], [-8.56, 8.66, 23.07], [-11.59, 8.57, 23.26], [-5.63, 8.6, 25.27], [-7.29, 4.26, 25.28], [-4.28, 4.32, 25.27], [-8.67, 5.72, 25.04], [-7.15, 1.32, 25.35], [-10.02, 1.42, 25.24], [-4.17, 7.19, 25.5], [-7.18, 7.08, 25.21], [-5.76, 2.8, 25.54], [-6.24, 3.82, 37.72], [-3.07, 4.68, 36.61], [-6.82, 2.09, 34.63], [-3.65, 2.95, 33.56], [-6.23, 3.81, 31.74], [-3.16, 4.78, 30.1], [-7.89, 0.33, 28.86], [-2.96, 2.89, 26.62], [-11.43, 5.55, 37.72], [-8.26, 6.41, 36.61], [-12.0, 3.82, 34.63], [-8.83, 4.69, 33.56], [-11.4, 5.56, 31.16], [-8.14, 6.39, 29.99], [-12.06, 2.38, 28.79], [-8.7, 2.86, 26.59], [-5.09, 7.28, 37.72], [-13.45, 8.14, 36.61], [-5.66, 5.55, 34.63], [-2.49, 6.42, 33.56], [-5.1, 7.27, 31.75], [-13.56, 8.22, 30.36], [-6.06, 3.42, 28.69], [-5.79, 5.66, 26.37], [-7.4, 0.36, 37.72], [-4.23, 1.22, 36.61], [-10.85, 7.28, 34.63], [-7.68, 8.15, 33.56], [-10.22, 8.94, 31.77], [-4.24, 1.22, 30.32], [-11.51, 5.65, 26.79], [-8.26, 8.47, 26.72], [-1.06, 2.09, 37.72], [-9.41, 2.95, 36.61], [-1.63, 0.36, 34.63], [-9.98, 1.22, 33.56], [-1.1, 2.15, 31.74], [-9.26, 2.9, 30.4], [-5.19, 7.8, 28.77], [-11.21, -0.06, 26.61]], "largest_force_eV_per_A": 0.057}, "notes_on_the_results": {"warnings": ["The Fermi level has reached r²SCAN's own conduction band, whose carriers hold it back, so the barriers are less sure. The edges are read just behind the relaxed atoms.", "The joined cell has rearranged, moving an atom of Ho in Ho by 3.5 Å, and another search could end elsewhere.", "In the joined cell, through much of the slab of Ho, some distances between neighbours have changed by about 0.5 Å beyond any strain, so it may no longer have the structure that is named."]}, "run_times": ["structure search with the learned potential PET-MAD and D3 (190 atoms): 915 s on 16 vCPUs (AMD EPYC).", "r²SCAN+rVV10 potentials and edges of a bulk crystal in our DFT code (15 atoms): 8 s on 16 vCPUs (AMD EPYC).", "HSE06 band edges of a bulk crystal in our DFT code (15 atoms): 10 s on 16 vCPUs (AMD EPYC).", "r²SCAN+rVV10 relaxation of a slab in our DFT code, 3 runs (40 to 190 atoms): 32 to 1,639 s each on 16 vCPUs (AMD EPYC, Intel Xeon).", "r²SCAN+rVV10 single point of a slab in our DFT code (190 atoms): 401 s on 60 vCPUs (Intel Xeon).", "r²SCAN+rVV10 single point of a slab in our DFT code, 2 runs (40 to 150 atoms): 70 to 230 s each on 16 vCPUs (AMD EPYC, Intel Xeon)."]}